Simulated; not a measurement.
{"formula": "La12SnGe4S28", "space_group": "P1", "property": "band gap", "method": {"name": "HSE06, without phonons or spin–orbit coupling, but for the values that name the coupling", "program": "dft", "known_error": "In our tests on 150 semiconductors to which it gave 1 to 4 eV, HSE06 missed the measured gap by 0.3 eV on average, and was up to about 1 eV too narrow in ionic ones."}, "notes": ["Whether the gap is direct is left open, since the calculated cell is nearly 2 copies of a smaller one, whose bands it folds together.", "The change that spin–orbit coupling makes to the gap is from HSE06 made self-consistent with it."], "structure": {"cell": {"a": 10.39, "b": 11.766, "c": 11.932, "alpha": 119.5, "beta": 115.82, "gamma": 90.01}, "sites": [["La", "1a", 0, 0, 0], ["La", "1a", 0.008, 0.4937, 0.0226], ["La", "1a", 0.247, 0.6051, 0.7129], ["La", "1a", 0.2639, 0.099, 0.7378], ["La", "1a", 0.3536, 0.3717, 0.2502], ["La", "1a", 0.3641, 0.8495, 0.2355], ["La", "1a", 0.4748, 0.7794, 0.5913], ["La", "1a", 0.4961, 0.3056, 0.6118], ["La", "1a", 0.7628, 0.7997, 0.1346], ["La", "1a", 0.7839, 0.3177, 0.1437], ["La", "1a", 0.8926, 0.2478, 0.4988], ["La", "1a", 0.9014, 0.7273, 0.4876], ["Sn", "1a", 0.1304, 0.0617, 0.3689], ["Ge", "1a", 0.461, 0.4621, 0.0342], ["Ge", "1a", 0.4643, 0.9663, 0.0372], ["Ge", "1a", 0.7893, 0.0478, 0.696], ["Ge", "1a", 0.8018, 0.5544, 0.7063], ["S", "1a", 0.0129, 0.0092, 0.7671], ["S", "1a", 0.0264, 0.5206, 0.792], ["S", "1a", 0.0362, 0.2956, 0.1024], ["S", "1a", 0.0428, 0.8266, 0.1298], ["S", "1a", 0.2125, 0.2973, 0.6109], ["S", "1a", 0.2205, 0.8123, 0.6296], ["S", "1a", 0.2363, 0.3467, 0.9524], ["S", "1a", 0.2391, 0.8533, 0.9581], ["S", "1a", 0.2887, 0.1362, 0.2869], ["S", "1a", 0.2976, 0.6352, 0.2755], ["S", "1a", 0.3698, 0.0207, 0.5212], ["S", "1a", 0.3922, 0.5184, 0.5429], ["S", "1a", 0.4553, 0.6423, 0.0223], ["S", "1a", 0.4702, 0.1573, 0.049], ["S", "1a", 0.5416, 0.3155, 0.8894], ["S", "1a", 0.545, 0.8206, 0.8936], ["S", "1a", 0.605, 0.5009, 0.2585], ["S", "1a", 0.6089, 0.0032, 0.2625], ["S", "1a", 0.6498, 0.3673, 0.4816], ["S", "1a", 0.6494, 0.8598, 0.4727], ["S", "1a", 0.7054, 0.0434, 0.8375], ["S", "1a", 0.7301, 0.5544, 0.8574], ["S", "1a", 0.7947, 0.2366, 0.7024], ["S", "1a", 0.7958, 0.7363, 0.7005], ["S", "1a", 0.8672, 0.5966, 0.1986], ["S", "1a", 0.8877, 0.0976, 0.2103], ["S", "1a", 0.9558, 0.476, 0.4604], ["S", "1a", 0.9787, 0.9885, 0.4561]], "relaxed_in": "r²SCAN", "starting_structure": "a guess, made by putting other elements into another crystal's structure, and relaxing or resizing it with learned potentials"}, "values": {"band_gap_eV": 2.36, "gap_type": null, "least_direct_gap_eV": null, "band_gap_with_spin_orbit_eV": 2.36}, "ground_state": {"method": "r²SCAN", "program": "dft", "energy_above_hull_meV_per_atom": 0, "band_gap_eV": 1.8, "band_gap_with_spin_orbit_eV": 1.8, "magnetic_order": "none"}, "run_times": {"this_property": ["HSE06 single point with band energies, 2 runs (45 atoms, 8 k-points): 99 s (bands at 2 k-points) and 2.0 min (bands at 5 k-points) on 32 vCPUs (AMD EPYC).", "HSE06+SOC single point with band energies (45 atoms, 8 k-points, bands at 2 k-points): 11 min on 32 vCPUs (AMD EPYC).", "Together these used 8.0 vCPU-hours."]}}